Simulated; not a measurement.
{"material": "amorphous Si₅₇Al₂₃Mg₂₀ oxide", "family": "silicate, aluminate and oxynitride glasses", "design": {"Al": 23, "Mg": 20, "Sr": 0, "La": 0, "Y": 0, "Sc": 0, "Ta": 0, "Ti": 0, "nitrogen": 0}, "nominal_atomic_percent": {"Si": 21.23, "Al": 8.57, "Mg": 7.45, "O": 62.76}, "method": "One small cell of this glass, which a learned potential quenched from the melt. r²SCAN in the DFT code relaxed the atoms without spin, in a cell whose volume the potential had set, and HSE06 was run on the result. A gap lies between a cell's highest filled and lowest empty levels at Γ, so tail and defect states count. The formation energy is from the elements' crystals and O₂ and N₂ molecules, with no correction. The quench is many orders of magnitude faster than any real melt's, and the glass has no hydrogen or pores, so a deposited film may be denser or lighter. This composition may crystallise or unmix when it is really melted.", "check_against_measurements": "None of these values has been checked against measurements.", "atoms_in_the_cell": {"Al": 6, "Mg": 6, "O": 49, "Si": 17}, "shows_crystalline_order": false, "formation_energy_ev_per_atom": -2.939, "r2scan_gap_ev": 4.717, "hse06_gap_ev": 5.819, "relaxation": {"converged": true, "steps": 17, "energy_change_ev": -0.178, "largest_force_left_ev_per_angstrom": 0.038}, "structure_from_the_learned_potential": {"cubic_cell_side_angstrom": 10.169, "positions_angstrom": {"Al": [[2.724, 0.909, 4.0], [7.763, 9.182, 9.3], [7.16, 9.724, 4.865], [4.494, 3.194, 3.049], [7.803, 9.928, 2.115], [1.004, 6.577, 5.304]], "Mg": [[10.106, 1.567, 2.222], [9.362, 8.202, 7.2], [6.136, 4.251, 7.578], [6.297, 5.087, 4.749], [1.007, 1.228, 6.259], [8.875, 4.634, 6.379]], "O": [[1.966, 2.368, 4.687], [6.587, 1.014, 5.539], [6.289, 9.574, 3.293], [0.925, 0.356, 3.501], [1.263, 2.489, 0.339], [3.067, 2.98, 2.083], [4.621, 8.883, 5.153], [1.406, 10.155, 10.018], [2.106, 1.419, 8.052], [2.717, 4.654, 10.084], [4.774, 7.487, 3.006], [3.789, 2.239, 9.741], [8.233, 4.905, 4.32], [8.623, 9.574, 3.785], [7.347, 8.354, 5.898], [7.547, 0.503, 8.368], [5.198, 7.893, 7.55], [10.119, 3.327, 3.259], [4.195, 9.946, 8.995], [2.779, 8.602, 7.443], [8.126, 4.124, 1.766], [1.293, 5.001, 4.7], [8.044, 1.547, 2.277], [0.872, 7.839, 1.086], [9.773, 1.701, 8.667], [5.759, 3.54, 5.776], [9.912, 6.472, 6.468], [2.501, 7.405, 5.268], [4.649, 5.722, 1.168], [7.505, 2.472, 10.073], [0.476, 7.805, 3.783], [7.152, 9.163, 0.721], [9.551, 9.975, 1.389], [4.608, 4.925, 3.592], [3.583, 9.944, 2.939], [9.968, 5.807, 2.366], [7.618, 7.724, 8.298], [10.152, 9.552, 5.859], [2.429, 6.337, 2.551], [4.548, 1.716, 7.139], [2.538, 0.049, 5.54], [9.57, 8.814, 9.178], [7.861, 3.28, 7.687], [10.108, 3.063, 5.983], [5.813, 2.883, 2.01], [3.586, 7.246, 9.552], [4.377, 1.935, 4.343], [4.973, 5.07, 8.757], [6.757, 5.878, 6.532]], "Si": [[0.016, 9.39, 4.241], [3.751, 1.247, 8.457], [1.028, 1.392, 9.316], [0.246, 9.123, 0.34], [9.065, 4.604, 2.969], [3.115, 8.749, 5.85], [4.05, 6.125, 2.596], [3.985, 8.395, 8.49], [4.756, 9.018, 3.495], [8.123, 1.993, 8.639], [2.794, 3.144, 0.516], [0.942, 6.923, 2.39], [4.015, 5.668, 9.842], [0.832, 3.479, 4.698], [6.657, 7.42, 7.044], [5.348, 2.0, 5.704], [7.291, 2.749, 1.474]]}}, "structure_relaxed_by_dft": {"cubic_cell_side_angstrom": 10.169, "positions_angstrom": {"Al": [[2.622, 0.824, 4.009], [7.795, 9.187, 9.257], [7.05, 9.681, 4.832], [4.418, 3.15, 2.944], [7.626, 9.882, 2.069], [1.022, 6.504, 5.37]], "Mg": [[9.798, 1.421, 2.561], [9.586, 7.986, 7.431], [6.23, 4.276, 7.63], [6.29, 5.07, 4.791], [0.76, 1.044, 6.484], [8.992, 4.509, 6.345]], "O": [[2.117, 2.473, 4.157], [6.666, 1.02, 5.519], [6.156, 9.564, 3.258], [0.784, 0.262, 3.664], [1.354, 2.796, 10.15], [3.108, 3.208, 1.809], [4.517, 9.045, 5.202], [1.351, 0.174, 0.082], [2.145, 1.277, 8.059], [2.876, 4.883, 9.856], [4.705, 7.416, 3.239], [3.894, 2.44, 9.496], [8.257, 4.886, 4.36], [8.539, 9.532, 3.798], [7.141, 8.215, 5.68], [7.584, 0.51, 8.345], [5.291, 7.957, 7.588], [10.033, 3.288, 3.23], [4.336, 10.048, 9.034], [2.858, 8.692, 7.53], [8.022, 4.114, 1.812], [1.239, 4.962, 4.668], [7.83, 1.507, 2.344], [0.866, 7.937, 1.22], [9.857, 1.598, 8.522], [5.786, 3.519, 5.84], [10.004, 6.306, 6.591], [2.442, 7.463, 5.391], [4.677, 5.8, 1.259], [7.684, 2.428, 10.09], [0.398, 7.699, 3.882], [7.068, 9.136, 0.629], [9.407, 10.006, 1.443], [4.561, 4.846, 3.627], [3.425, 9.832, 2.958], [9.925, 5.782, 2.324], [7.748, 7.793, 8.151], [10.037, 9.364, 5.972], [2.392, 6.326, 2.595], [4.528, 1.598, 6.993], [2.374, 0.111, 5.611], [9.634, 8.846, 9.272], [7.964, 3.261, 7.665], [0.128, 2.867, 5.862], [5.713, 2.899, 1.824], [3.774, 7.403, 9.638], [4.477, 1.877, 4.248], [5.317, 5.261, 8.918], [6.771, 5.852, 6.561]], "Si": [[10.057, 9.257, 4.352], [3.805, 1.273, 8.38], [1.09, 1.465, 9.31], [0.233, 9.22, 0.469], [9.015, 4.591, 2.969], [3.053, 8.833, 5.927], [4.011, 6.081, 2.681], [4.116, 8.506, 8.531], [4.648, 8.992, 3.549], [8.197, 1.971, 8.613], [2.879, 3.367, 0.249], [0.899, 6.905, 2.446], [4.224, 5.833, 9.874], [0.913, 3.409, 4.555], [6.691, 7.409, 6.988], [5.39, 1.981, 5.63], [7.23, 2.734, 1.448]]}}, "run_times": ["a learned potential's quench at 7 K/ps in LAMMPS, 4 melts to a run, 4 runs (400 atoms): 3,357 to 4,149 s each on 4 vCPUs (AMD EPYC).", "a learned potential's quench of 6 small cells in LAMMPS (78 atoms): 298 s on 4 vCPUs (AMD EPYC).", "r²SCAN relaxation, 6 runs (78 to 83 atoms): 23 to 121 s each on 16 vCPUs (AMD EPYC, Intel Xeon).", "r²SCAN single point, 6 runs (78 to 83 atoms): 8 to 11 s each on 16 vCPUs (AMD EPYC, Intel Xeon).", "HSE06 single point, 6 runs (78 to 83 atoms): 14 to 24 s each on 16 vCPUs (AMD EPYC)."]}